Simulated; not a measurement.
{"formula": "CaCu8As4", "space_group": "I4/m", "property": "plasma frequency and Fermi velocity", "method": {"name": "r²SCAN", "program": "The DFT code and BoltzTraP2 26.3.1", "known_error": "In our tests on 28 metals, its plasma frequencies missed the measured ones by 13% in the median and were mostly too high, most of all in the magnets Fe and FeSn, at 1.7 and 2.6 times the measured."}, "notes": ["BoltzTraP2 interpolated the bands from 1076 irreducible k-points. The sums over the Fermi surface are at 300 K, without spin–orbit coupling. The plasma frequency is Drude's, unscreened. All electrons are taken to have one mean free path λ, which isn't calculated. Correlations that make electrons heavier are left out."], "values": {"plasma_frequency_eV": 3.33, "rms_fermi_velocity_1e5_m_per_s": 4.59, "resistivity_times_mean_free_path_1e-16_ohm_m2": 21.8, "lowest_plasma_frequency_eV": 2.47, "highest_plasma_frequency_eV": 4.58, "resistivity_times_mean_free_path_along_best_axis_1e-16_ohm_m2": 12.1, "resistivity_times_mean_free_path_along_worst_axis_1e-16_ohm_m2": 36.2}, "structure": {"cell": {"a": 10.251, "c": 3.847}, "sites": [["Ca", "2a", 0, 0, 0], ["Cu", "8h", 0.0276, 0.3741, 0], ["Cu", "8h", 0.205, 0.6825, 0], ["As", "8h", 0.2576, 0.4368, 0]], "relaxed_in": "r²SCAN", "starting_structure": "a guess, made by putting other elements into another crystal's structure, and relaxing or resizing it with learned potentials"}, "ground_state": {"method": "r²SCAN", "program": "dft", "energy_above_hull_meV_per_atom": 22, "magnetic_order": "none"}, "notes_on_the_results": {"notes": ["The plasma frequency is 2.47 eV in the ab plane and 4.58 along c, with a root mean square of 3.33. On their own k-mesh, these sums have 0.31 states per eV and atom at the Fermi level.", "The resistivity times λ is 36.2 × 10⁻¹⁶ Ω m² in the ab plane and 12.1 along c, with a harmonic mean of 21.8."]}, "run_times": {"this_property": ["r²SCAN single point with band energies, 8 runs (13 atoms, 320 k-points): from 14 s (bands at 56 k-points) to 66 s (bands at 320 k-points) on 16 vCPUs (Intel Xeon), summing to 5.2 min.", "BoltzTraP2, band interpolation and Boltzmann transport, 4 runs (13 atoms, 6 bands): from 5 s (56 irreducible k-points) to 12 s (1,076 irreducible k-points) on 4 vCPUs (AMD EPYC), summing to 27 s.", "Together these used 85 vCPU-minutes."]}}